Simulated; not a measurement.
{"property": "how strain changes a point defect's energies", "host": "wurtzite AlN", "formula": "AlN", "defect": "Ca on a site of Al paired with S on a site of N", "symbol": "Ca_Al–S_N", "method": "Plane-wave PAW DFT, in a supercell of 300 sites with one k-point at Γ, Gaussian smearing of 0.01 eV and no symmetry, at 0 K and without vibrations, dispersion or spin–orbit coupling. Each charge starts from its own lowest site, structure and spin, which a search of many sites, rebonded shapes and random moves had found in r²SCAN and HSE06, without strain and with an older build. HSE06 relaxed the atoms to 0.005 eV/Å without strain, and to 0.01 at each strain of the series. DD-r²SCAN and r²SCAN each moved the atoms again, without strain. Each method has its own lattice and elastic constants, and its cutoff's middle is 510 eV in HSE06, 570 eV in DD-r²SCAN and 570 eV in r²SCAN. DD-r²SCAN is a dielectric-dependent global hybrid on r²SCAN, whose 23.6% of exact exchange is the inverse of r²SCAN's optical permittivity. G₀W₀ gives only the slope of the host's gap, on r²SCAN's orbitals and lattice and among 6×6×2 k-points, and warned that its gap or screening isn't converged. Each relaxed cell was searched for lower electronic states, with an open shell's net spin held. A strained one starts from the unstrained structure and magnetic order, so another form may come lower under strain. Dipoles come from the stress less the perfect supercell's, averaged over the defect's own symmetry. Charged formation energies have Kumagai and Oba's correction, with r²SCAN's static permittivity and its slope in the strain. Their dipoles take the band edge's own slope, in place of the program's estimated offset.", "known_error": "Against measurements, and as a share of their mean size, HSE06 missed the volumes of 12 dopants in Si, Ge, GaAs and diamond by 20% on average, the pressure shifts of 16 levels in Si, Ge, GaAs and InP by 19%, and the traceless dipoles of 6 defects in Si and diamond by 26%, with every clear sign right. Most of those levels' shifts are largely the band's own. No other host was checked, and so no oxide or nitride.", "definitions": "Strain and stress are positive in tension. The conventional cell's a lies along x and its b in the plane of x and y, and tensors are listed as xx, yy, zz, yz, xz and xy. The elastic dipole is minus the formation energy's slope in the strain, with the atoms' chemical potentials fixed. The relaxation volume is that energy's slope in the pressure, where 1 Å³ is 6.24 meV/GPa. It's the crystal's change of volume at a fixed number of sites. An atom's listed neighbours are only its nearest, and may leave out bonds that are over about a tenth longer. A charged defect's values depend on where its electrons go, and have the Fermi level tied to the valence band's top unless they name the conduction band. Where a strain splits either edge, dipoles and slopes take its mean, while the series takes the highest valence state and the lowest conduction one. Under biaxial strain the crystal is a film on the named plane with a free face, and under uniaxial stress a bar along the named direction with free sides, both by linear elasticity. Slopes are for the printed orientation under each equivalent plane or direction. The series takes at each sign the one that lowers the energy most, as if the defect could turn. Each charge is oriented and turned by itself, so the difference of two charges' printed slopes needn't be a level's. The values hold only for the printed form and its copies under the host's symmetry. Any form on an unlike site or along an unlike bond (basal instead of along c, or the reverse) wasn't strained, though it can lie close in energy and have slopes of the other sign.", "notes": ["At the charge +2: In the search this pair lay above its separated parts at every Fermi level, so it isn't bound, and would last only while they can't move."], "host_crystal": {"space_group": "P6_3mc", "a_b_c_Å": {"HSE06": [3.105, 3.105, 4.968], "DD-r²SCAN": [3.094, 3.094, 4.951], "r²SCAN": [3.107, 3.107, 4.979]}, "volume_per_atom_Å3": {"HSE06": 10.37, "DD-r²SCAN": 10.26, "r²SCAN": 10.41}, "bulk_modulus_GPa": {"HSE06": 212, "DD-r²SCAN": 220, "r²SCAN": 210}, "elastic_constants_in_HSE06_GPa": {"C11": 406, "C12": 140, "C13": 110, "C33": 381, "C44": 123, "C66": 133}, "band_gap_eV": {"HSE06": 5.62, "DD-r²SCAN": 6.79, "r²SCAN": 4.91}, "gap_under_pressure_meV_per_GPa": {"HSE06": 43.7, "DD-r²SCAN": 43.8, "r²SCAN": 42.1, "G₀W₀": 47.5}, "dipole_to_add_per_unit_charge_for_the_conduction_band_in_HSE06_eV": [12.2, 12.2, 4.4, 0.0, 0.0, 0.0]}, "states": [{"charge": 2, "net_spin_μB": 2, "structure_in_HSE06": {"point_group_within_0.04_Å": "m", "in_words": "One Ca has 3 N at 2.14 to 2.20 Å, 1 N at 2.42 Å, 1 S at 2.48 Å and 3 Al at 2.82 to 2.84 Å, and lies 0.56 Å from a site of Al, which in the perfect crystal has 4 neighbours at a mean 1.89 Å. One S has 3 Al at 2.20 to 2.21 Å and 1 Ca at 2.48 Å, and lies on a site of N, which in the perfect crystal has 4 neighbours at a mean 1.89 Å. The host's other largest moves are N by 0.45 Å, N by 0.45 Å, Al by 0.33 Å and Al by 0.33 Å. The largest moments, in μB, are 0.64 on N, 0.64 on N and 0.14 on Ca.", "nearest_atoms_Å": ["Ca -0.02 0.01 -1.24", "S 0.02 -0.01 1.24", "N 1.83 -1.06 -1.38", "Al -1.78 -1.06 1.93", "N -1.89 -1.13 -1.42", "Al 0.03 2.07 1.93", "N 0.03 2.20 -1.42", "Al 1.84 -1.06 1.91", "N 0.03 -0.01 -3.66", "Al 1.71 -0.98 -3.23", "Al -1.61 -0.97 -3.36", "Al 0.04 1.89 -3.36"]}, "Bader_charges_and_volumes_in_HSE06": "Ca +1.42 e and 10.8 Å³; S -1.64 e and 23.5 Å³; the perfect host's Al +2.48 e and 3.7 Å³; the perfect host's N -2.48 e and 17.0 Å³", "elastic_dipole_eV": {"HSE06": [28.0, 28.0, 38.8, -0.1, 0.1, -0.1], "DD-r²SCAN": [29.3, 29.4, 40.1, -0.1, 0.1, 0.1], "r²SCAN": [27.5, 27.5, 39.4, 0.0, 0.0, 0.0]}, "relaxation_volume_Å3": {"HSE06": 24.3, "DD-r²SCAN": 24.3, "r²SCAN": 24.4}, "relaxation_volume_with_the_Fermi_level_at_the_conduction_band_Å3": {"HSE06": 38.3, "DD-r²SCAN": 38.3, "r²SCAN": 37.9}, "slopes_of_the_formation_energy": {"meV_per_%_of_biaxial_strain": {"(0 0 1)": {"HSE06": -336, "DD-r²SCAN": -361, "r²SCAN": -333}}, "meV_per_%_of_strain_under_uniaxial_stress": {"[1 0 0], [0 1 0]": {"HSE06": -120, "DD-r²SCAN": -128, "r²SCAN": -119}, "[1 1 0]": {"HSE06": -119, "DD-r²SCAN": -129, "r²SCAN": -119}}}}, {"charge": 1, "net_spin_μB": 1, "structure_in_HSE06": {"point_group_within_0.04_Å": "m", "in_words": "One Ca has 3 N at 2.15 to 2.18 Å, 1 N at 2.46 Å, 1 S at 2.47 Å and 3 Al at 2.82 to 2.83 Å, and lies 0.52 Å from a site of Al, which in the perfect crystal has 4 neighbours at a mean 1.89 Å. One S has 3 Al at 2.18 to 2.19 Å and 1 Ca at 2.47 Å, and lies on a site of N, which in the perfect crystal has 4 neighbours at a mean 1.89 Å. The host's other largest moves are N by 0.50 Å, Al by 0.33 Å, N by 0.33 Å and N by 0.32 Å. The largest moments, in μB, are 0.64 on N.", "nearest_atoms_Å": ["Ca 0.04 -0.02 -1.23", "S -0.04 0.02 1.24", "N -1.87 -1.02 -1.42", "N -0.05 2.12 -1.42", "N 1.92 -1.11 -1.47", "Al 1.77 -1.02 1.89", "Al -1.86 -1.02 1.87", "Al -0.05 2.12 1.87", "N -0.04 0.02 -3.70", "Al 1.60 -0.93 -3.40", "Al -1.71 -0.93 -3.26", "Al -0.05 1.94 -3.26"]}, "Bader_charges_and_volumes_in_HSE06": "Ca +1.41 e and 10.6 Å³; S -1.65 e and 23.2 Å³", "elastic_dipole_eV": {"HSE06": [31.3, 30.9, 31.6, 0.3, -0.5, -0.4], "DD-r²SCAN": [32.8, 32.3, 32.6, 0.3, -0.5, -0.4], "r²SCAN": [31.2, 30.6, 31.6, 0.3, -0.6, -0.6]}, "relaxation_volume_Å3": {"HSE06": 23.6, "DD-r²SCAN": 23.7, "r²SCAN": 23.8}, "relaxation_volume_with_the_Fermi_level_at_the_conduction_band_Å3": {"HSE06": 30.6, "DD-r²SCAN": 30.7, "r²SCAN": 30.6}, "slopes_of_the_formation_energy": {"meV_per_%_of_biaxial_strain": {"(0 0 1)": {"HSE06": -440, "DD-r²SCAN": -466, "r²SCAN": -444}}, "meV_per_%_of_strain_under_uniaxial_stress": {"[1 0 0], [0 1 0]": {"HSE06": -159, "DD-r²SCAN": -169, "r²SCAN": -163}, "[1 1 0]": {"HSE06": -150, "DD-r²SCAN": -160, "r²SCAN": -150}}}}, {"charge": 0, "net_spin_μB": 0, "structure_in_HSE06": {"point_group_within_0.1_Å": "3m", "in_words": "One Ca has 3 N at 2.17 Å, 1 S at 2.47 Å, 1 N at 2.51 Å and 3 Al at 2.82 Å, and lies 0.47 Å from a site of Al, which in the perfect crystal has 4 neighbours at a mean 1.89 Å. One S has 3 Al at 2.18 Å and 1 Ca at 2.47 Å, and lies on a site of N, which in the perfect crystal has 4 neighbours at a mean 1.89 Å. The host's other largest moves are N by 0.38 Å, N by 0.38 Å, N by 0.38 Å and Al by 0.32 Å.", "nearest_atoms_Å": ["Ca 0.00 0.00 -1.23", "S 0.00 0.00 1.24", "N 0.00 -2.15 -1.47", "N 1.86 1.08 -1.47", "N -1.86 1.08 -1.47", "Al 0.00 -2.10 1.83", "Al 1.82 1.05 1.83", "Al -1.82 1.05 1.83", "N 0.00 0.00 -3.74", "Al 0.00 -1.91 -3.30", "Al 1.66 0.96 -3.30", "Al -1.66 0.96 -3.31"]}, "Bader_charges_and_volumes_in_HSE06": "Ca +1.40 e and 10.5 Å³; S -1.65 e and 23.1 Å³", "elastic_dipole_eV": {"HSE06": [35.8, 35.8, 24.8, 0.0, 0.0, 0.0], "DD-r²SCAN": [37.3, 37.3, 25.7, 0.0, 0.0, 0.0], "r²SCAN": [35.8, 35.8, 24.5, 0.0, 0.0, 0.0]}, "relaxation_volume_Å3": {"HSE06": 23.9, "DD-r²SCAN": 23.9, "r²SCAN": 24.1}, "slopes_of_the_formation_energy": {"meV_per_%_of_biaxial_strain": {"(0 0 1)": {"HSE06": -573, "DD-r²SCAN": -601, "r²SCAN": -581}}, "meV_per_%_of_strain_under_uniaxial_stress": {"[1 0 0], [1 1 0], [0 1 0]": {"HSE06": -203, "DD-r²SCAN": -214, "r²SCAN": -207}}}}], "levels": [{"transition": "(+2/+1)", "notes": ["In r²SCAN it lies outside the gap."], "above_the_valence_band_eV": {"HSE06": 0.2, "DD-r²SCAN": 0.73, "r²SCAN": -0.17}, "growth_of_its_distance_from_the_valence_band_meV_per_GPa": {"HSE06": -4, "DD-r²SCAN": -4, "r²SCAN": -4}, "growth_of_its_distance_from_the_conduction_band_meV_per_GPa": {"HSE06": 48, "DD-r²SCAN": 48, "r²SCAN": 46}}, {"transition": "(+1/0)", "above_the_valence_band_eV": {"HSE06": 0.76, "DD-r²SCAN": 1.31, "r²SCAN": 0.37}, "growth_of_its_distance_from_the_valence_band_meV_per_GPa": {"HSE06": 2, "DD-r²SCAN": 2, "r²SCAN": 2}, "growth_of_its_distance_from_the_conduction_band_meV_per_GPa": {"HSE06": 42, "DD-r²SCAN": 42, "r²SCAN": 40}}], "agreement_of_the_methods": "Each of the defect's volumes and slopes has 3 methods. Of the 15 that aren't close to zero, they agree on every sign, and their range is a median 5% of the largest size.", "series_in_HSE06": {"hydrostatic_pressure": {"volume_change_%": [-1.5, 0.0, 1.5], "pressure_GPa": [3.27, 0.0, -3.08], "band_gap_eV": [5.761, 5.623, 5.485], "charge_+2": {"change_in_formation_energy_meV": [485, 0, -474], "the_same_at_the_conduction_band_meV": [762, 0, -749], "mean_distance_from_Ca_to_its_3_nearest_N_Å": [2.165, 2.177, 2.188], "mean_distance_from_S_to_its_3_nearest_Al_Å": [2.19, 2.2, 2.21]}, "charge_+1": {"change_in_formation_energy_meV": [474, 0, -463], "the_same_at_the_conduction_band_meV": [612, 0, -601], "mean_distance_from_Ca_to_its_3_nearest_N_Å": [2.153, 2.164, 2.175], "mean_distance_from_S_to_its_3_nearest_Al_Å": [2.18, 2.189, 2.199]}, "charge_0": {"change_in_formation_energy_meV": [480, 0, -469], "mean_distance_from_Ca_to_its_3_nearest_N_Å": [2.154, 2.165, 2.175], "mean_distance_from_S_to_its_3_nearest_Al_Å": [2.172, 2.182, 2.191]}, "(+2/+1)_above_the_valence_band_eV": [0.189, 0.2, 0.211], "(+1/0)_above_the_valence_band_eV": [0.768, 0.762, 0.756]}, "biaxial_strain_on_(0 0 1)": {"strain_%": [-2.0, -1.0, 0.0, 1.0, 2.0], "stress_GPa": [-10.51, -5.05, 0.0, 4.65, 8.92], "volume_change_per_unit_strain": 1.42, "band_gap_eV": [6.014, 5.84, 5.623, 5.405, 5.189], "rise_of_the_valence_top_beyond_its_mean_slope_meV": [28, -2, 0, -4, -15], "charge_+2": {"change_in_formation_energy_meV": [706, 324, 0, -344, -708], "the_same_at_the_conduction_band_meV": [1488, 759, 0, -779, -1575], "mean_distance_from_Ca_to_its_3_nearest_N_Å": [2.142, 2.159, 2.177, 2.195, 2.214], "mean_distance_from_S_to_its_3_nearest_Al_Å": [2.175, 2.187, 2.2, 2.214, 2.229]}, "charge_+1": {"change_in_formation_energy_meV": [906, 436, 0, -441, -888], "the_same_at_the_conduction_band_meV": [1297, 654, 0, -659, -1321], "mean_distance_from_Ca_to_its_3_nearest_N_Å": [2.13, 2.147, 2.164, 2.182, 2.201], "mean_distance_from_S_to_its_3_nearest_Al_Å": [2.164, 2.177, 2.189, 2.203, 2.217]}, "charge_0": {"change_in_formation_energy_meV": [1160, 577, 0, -569, -1128], "mean_distance_from_Ca_to_its_3_nearest_N_Å": [2.133, 2.149, 2.165, 2.181, 2.198], "mean_distance_from_S_to_its_3_nearest_Al_Å": [2.156, 2.169, 2.182, 2.195, 2.21]}, "(+2/+1)_above_the_valence_band_eV": [0.4, 0.312, 0.2, 0.103, 0.021], "(+1/0)_above_the_valence_band_eV": [1.017, 0.903, 0.762, 0.635, 0.522]}, "uniaxial_stress_along_[1 0 0]_unless_another_is_named": {"strain_%": [-1.0, 0.0, 1.0], "stress_GPa": [-3.53, 0.0, 3.35], "volume_change_per_unit_strain": 0.51, "band_gap_eV": [5.698, 5.623, 5.544], "charge_+2": {"direction": ["[1 1 0]", null, "[1 0 0]"], "change_in_formation_energy_meV": [109, 0, -127], "the_same_at_the_conduction_band_meV": [260, 0, -284], "mean_distance_from_Ca_to_its_3_nearest_N_Å": [2.169, 2.177, 2.183], "mean_distance_from_S_to_its_3_nearest_Al_Å": [2.196, 2.2, 2.205]}, "charge_+1": {"direction": ["[1 1 0]", null, "[1 0 0]"], "change_in_formation_energy_meV": [145, 0, -165], "the_same_at_the_conduction_band_meV": [220, 0, -243], "mean_distance_from_Ca_to_its_3_nearest_N_Å": [2.158, 2.164, 2.171], "mean_distance_from_S_to_its_3_nearest_Al_Å": [2.185, 2.189, 2.194]}, "charge_0": {"change_in_formation_energy_meV": [200, 0, -207], "mean_distance_from_Ca_to_its_3_nearest_N_Å": [2.159, 2.165, 2.171], "mean_distance_from_S_to_its_3_nearest_Al_Å": [2.177, 2.182, 2.186]}, "(+2/+1)_above_the_valence_band_eV": [0.236, 0.2, 0.162], "(+1/0)_above_the_valence_band_eV": [0.817, 0.762, 0.72]}}, "run_times": ["HSE06 relaxation and search for lower states of the perfect supercell, in the DFT code (300 atoms): 30 s on one H100.", "HSE06 relaxation and search for lower states, in the DFT code, 3 runs (300 atoms): 35 to 60 s each on one H100.", "HSE06 relaxations and searches for lower states under strain of the perfect supercell, in the DFT code, 4 runs (300 atoms): 50 to 97 s each on one H200.", "HSE06 relaxations and searches for lower states under strain, in the DFT code, 3 runs (300 atoms): 197 to 238 s each on one H100.", "DD-r²SCAN relaxation and search for lower states of the perfect supercell, in the DFT code (300 atoms): 43 s on one H200.", "DD-r²SCAN relaxation and search for lower states, in the DFT code, 3 runs (300 atoms): 44 to 46 s each on one H100.", "r²SCAN relaxation and search for lower states of the perfect supercell, in the DFT code (300 atoms): 66 s on 16 vCPUs (AMD EPYC).", "r²SCAN relaxation and search for lower states, in the DFT code, 3 runs (300 atoms): 130 to 439 s each on 16 vCPUs (AMD EPYC 9755)."]}